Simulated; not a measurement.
{"formula": "Ba3Si2P4", "space_group": "C2/c", "property": "Seebeck coefficient against doping and temperature", "of": {"carriers": "holes"}, "method": {"name": "Boltzmann equation at a constant relaxation time, on r²SCAN's bands with spin–orbit coupling and without rVV10", "program": "The DFT code and BoltzTraP2 26.3.1", "known_error": "In our tests on 18 doped crystals with gaps under 1 eV in r²SCAN, it missed 76 measured coefficients by 24 μV/K in the median, and nine in ten by under 100. Our checks add no k-points between the lines that a note describes, so a value can occasionally be off by several times what they show, above all where many bands cross near an edge, as in a supercell."}, "notes": ["Each mass is that of one parabolic band with as many holes and the same conductivity or Seebeck coefficient. Those are of the holes alone, and count the undoped crystal's own among them.", "The values without an axis are for grains of all orientations side by side. In so low a symmetry the axes are the conductivity's principal ones, which are found anew at each doping and temperature.", "While one sign of carrier conducts, the coefficient depends on how the relaxation time changes with energy, and not on its length. The second set of values has scattering in proportion to the density of states, which in doped crystals missed measurements by more, nearly always falling short, and sometimes had the wrong sign.", "The highest power factor is sought among the dopings of 10¹⁷ to 10²¹ per cm³ that give the coefficient the carriers' own sign, and leave the Fermi level within 0.5 eV of the gap.", "Doping only moves the Fermi level in the static crystal's bands, which is crude at 10²¹ per cm³. Phonon drag and polarons are left out, and whether the crystal can be so doped or so heated isn't calculated."], "caution": "Some of these results are doubtful; see the notes after them.", "structure": {"cell": {"a": 9.399, "b": 16.993, "c": 7.53, "beta": 122.49}, "sites": [["Ba", "4e", 0, 0.0559, 0.25], ["Ba", "4e", 0, 0.5641, 0.25], ["Ba", "4e", 0, 0.8068, 0.25], ["Si", "8f", 0.1507, 0.3173, 0.3456], ["P", "8f", 0.2392, 0.4239, 0.256], ["P", "8f", 0.2452, 0.1982, 0.2998]], "relaxed_in": "r²SCAN+rVV10", "starting_structure": "a guess, made by putting other elements into another crystal's structure, and relaxing or resizing it with learned potentials"}, "values": {"net_doping_per_cm3": [1e+18, 1e+19, 1e+20, 1e+21], "seebeck_coefficient_microvolt_per_K": {"300 K": [584, 387, 199, 60], "600 K": [669, 474, 278, 97], "900 K": [-44, 490, 320, 132]}, "seebeck_coefficient_with_scattering_by_density_of_states_microvolt_per_K": {"300 K": [523, 326, 142, 41], "600 K": [600, 421, 228, 67], "900 K": [-443, 335, 274, 94]}, "seebeck_coefficient_by_axis_microvolt_per_K": {"best conducting": {"300 K": [591, 394, 206, 57], "600 K": [670, 474, 277, 88], "900 K": [17, 487, 311, 117]}, "second": {"300 K": [567, 370, 181, 57], "600 K": [669, 476, 280, 99], "900 K": [-248, 464, 318, 166]}, "third": {"300 K": [589, 391, 204, 72], "600 K": [668, 471, 277, 116], "900 K": [235, 522, 341, 126]}}, "conductivity_over_relaxation_time_1e18_per_ohm_m_s": {"300 K": [0.02, 0.2, 1.9, 14], "600 K": [0.016, 0.16, 1.5, 12], "900 K": [0.037, 0.13, 1.3, 10]}, "conductivity_over_relaxation_time_by_axis_1e18_per_ohm_m_s": {"best conducting": {"300 K": [0.03, 0.3, 2.9, 22], "600 K": [0.024, 0.24, 2.4, 18], "900 K": [0.05, 0.2, 1.9, 15]}, "second": {"300 K": [0.016, 0.16, 1.4, 11], "600 K": [0.012, 0.12, 1.2, 9.3], "900 K": [0.042, 0.1, 0.95, 8.1]}, "third": {"300 K": [0.015, 0.15, 1.4, 8.8], "600 K": [0.011, 0.11, 1.1, 8.5], "900 K": [0.02, 0.096, 0.93, 7.9]}}, "undoped_seebeck_coefficient_microvolt_per_K": {"600 K": -479, "900 K": -376}, "undoped_seebeck_coefficient_with_scattering_by_density_of_states_microvolt_per_K": {"600 K": -735, "900 K": -501}, "undoped_seebeck_coefficient_by_axis_microvolt_per_K": {"best conducting": {"600 K": -646, "900 K": -477}, "second": {"600 K": -418, "900 K": -338}, "third": {"600 K": -53, "900 K": -161}}, "undoped_conductivity_over_relaxation_time_1e18_per_ohm_m_s": {"600 K": 0.0015, "900 K": 0.047}, "undoped_conductivity_over_relaxation_time_by_axis_1e18_per_ohm_m_s": {"best conducting": {"600 K": 0.0021, "900 K": 0.062}, "second": {"600 K": 0.002, "900 K": 0.06}, "third": {"600 K": 0.00052, "900 K": 0.019}}, "undoped_carriers_of_each_sign_per_cm3": {"600 K": 2e+16, "900 K": 7e+17}, "fermi_level_below_the_valence_band_top_eV": {"300 K": [-0.11, -0.05, 0.02, 0.14], "600 K": [-0.29, -0.17, -0.04, 0.13], "900 K": [-0.46, -0.3, -0.12, 0.1]}, "conductivity_mass_in_electron_masses": {"300 K": [1.4, 1.4, 1.5, 2.0], "600 K": [1.8, 1.8, 1.8, 2.3], "900 K": [2.2, 2.2, 2.2, 2.7]}, "seebeck_mass_in_electron_masses": {"300 K": [2.0, 2.0, 2.1, 2.0], "600 K": [2.0, 2.0, 2.0, 1.7], "900 K": [1.9, 1.9, 1.9, 1.7]}, "highest_power_factor_over_relaxation_time_1e10_W_per_m_K2_s": {"300 K": 8.2, "600 K": 16, "900 K": 20}, "doping_at_that_power_factor_per_cm3": {"300 K": 2e+20, "600 K": 4e+20, "900 K": 5e+20}, "seebeck_coefficient_at_that_power_factor_microvolt_per_K": {"300 K": 148, "600 K": 173, "900 K": 180}, "gap_of_these_bands_eV": 0.87}, "ground_state": {"method": "r²SCAN+rVV10", "program": "dft", "energy_above_hull_meV_per_atom": 5, "magnetic_order": "none"}, "notes_on_the_results": {"notes": ["The undoped crystal's own electrons and holes change the coefficient by 10 μV/K or more up to 10¹⁹ per cm³ at 900 K, and the second set's often at heavier doping and lower temperature too. Those values, of which some even have their sign reversed, hang on the gap, and on giving electrons and holes the same relaxation time. r²SCAN usually makes a gap too narrow. HSE06 gives these bands a gap of 1.24 eV.", "The bands have a gap of 0.87 eV, against a gap of 0.87 eV without spin–orbit coupling.", "Within 0.3 eV of their top, the valence bands have maxima at a point near k = (0.35, 0.02, −0.43) (2 valleys). Here k is in the reciprocal axes of the conventional cell. Valleys with a barrier of under 15 meV between them count as one. Where two bands cross, the interpolation can make the crossing look like a valley.", "The sums count the calculated bands' states within 1.2 eV of the band edges, with BoltzTraP2's limit on the Fermi function's argument (fd._FD_XMAX) set to 60. For the second set, our script finds the mean squared velocity at each energy in bins of 0.005 meV, on up to eight randomly shifted k-meshes.", "BoltzTraP2 interpolated the bands from 652 k-points that symmetry leaves distinct, and misses further points near the edges by about 2 meV. The crystal's lattice planes lie up to 8.5 Å apart, so each k-point near a band edge was put on a line of 16 across the zone, at right angles to those planes. As a check, the sums were repeated with lines of half as many, and with a Fourier series that is smoother from one line to the next, each time with other random shifts. That changes the given tables of Seebeck coefficients and conductivities by 2% or less, with a coefficient's size taken as at least 86 μV/K and at most 500.", "The undoped values hang on the gap, and the coefficient above all on the assumption that electrons and holes have the same relaxation time. At 600 K they hold only for a perfect crystal, since a real one's defects can outnumber so few carriers. At 300 K so few carriers cross the gap that they aren't given.", "The remaining notes are on the crystal's structure and ground state.", "At its size, the gap in r²SCAN+rVV10 is typically 20 to 40% too narrow, by our tests, and can be under half the real one."]}, "run_times": {"this_property": ["r²SCAN single point (18 atoms, 3×3×3 k-mesh): 13 s on 4 vCPUs (AMD EPYC).", "r²SCAN single point (18 atoms, 80 k-points): 10 s on 16 vCPUs (AMD EPYC).", "r²SCAN single point with band energies, 3 runs (18 atoms, 48 k-points): from 12 s (bands at 25 k-points) to 16 s (bands at 98 k-points) on 16 vCPUs (AMD EPYC), summing to 41 s.", "r²SCAN+SOC single point with band energies, 3 runs (18 atoms, 36 k-points): from 40 s (bands at 27 k-points) to 2.2 min (bands at 160 k-points) on 16 vCPUs (AMD EPYC), summing to 4.1 min.", "r²SCAN+SOC single point with band energies, 2 runs (18 atoms, 36 k-points, bands at 206 k-points): 4.4 to 6.5 min each on 16 vCPUs (Intel Xeon).", "BoltzTraP2, band interpolation and Boltzmann transport, 3 runs (18 atoms, 14 bands): from 24 s (652 irreducible k-points) to 30 s (508 irreducible k-points) on 4 vCPUs (AMD EPYC), summing to 80 s.", "BoltzTraP2, band interpolation and search for valleys (18 atoms, 14 bands, 246 irreducible k-points): 3 s on 4 vCPUs (AMD EPYC).", "Together these used 4.3 vCPU-hours."]}}